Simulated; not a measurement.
{"material": "Fm-3m KCl(100) on F-43m TiCoSb(110)", "family": "junctions of semiconductors and insulators", "design": {"substrate": "TiCoSb", "film": "KCl", "fit": 1}, "method": "One abrupt interface between two stoichiometric slabs in vacuum, at 0 K, with the film strained to the substrate. Indices are on the axes of each space group's standard setting. Each crystal was relaxed beforehand in r²SCAN+rVV10 in VASP. The learned potential PET-MAD ranked its faces and endings, and with D3 chose the arrangement, and but for magnetic metals and some other magnets set the film's thinning and inner displacements and each slab's far face, which DFT holds as they are. r²SCAN+rVV10 in our DFT code (PAW, 480 eV, dipole correction) relaxed up to 6 Å on each side of the interface, and the same atoms of each slab alone, for up to three pairs of endings. The values are those of the pair with the highest work of separation less the cost of its two cuts, which is the potential's less what the bare slabs gain in DFT. Band edges are those of the unstrained bulk crystals in HSE06, plus any spin–orbit shift from r²SCAN in VASP, lined up by the atoms' potentials in each slab's middle, and followed to the interface along any field there.", "check_against_measurements": {"summary": "The valence offsets were compared with published measurements on 103 pairs, whatever face was measured, and the conduction offsets on 40, many of them derived from measured gaps. They were 0.91 and 0.93 eV off (root mean square). Half of the valence offsets were within 0.38 eV, but 19 missed by over 1 eV, and the worst by 3.9 eV. Sorted afterwards, those with a face that is said to be made neutral by a partly filled plane, or with a warning of a field, did no better than predicting no change, and those with a gap of over 6 eV were about 1.2 eV off. The work and the dipole are unchecked. About a fifth of the library was added after this comparison: most of its magnets, ordered alloys and semimetals, every crystal of over 24 atoms, and those with Pr, Nd or a noble gas.", "properties": {"valence offset": {"bar": "missed, with a mean error in a change of 0.92 eV, against a bar of 0.35 and 1.76 for predicting no change", "least_change_taken_as_resolved": "0.95 eV"}, "conduction offset": {"bar": "missed, with a mean error in a change of 0.70 eV, against a bar of 0.35 and 1.42 for predicting no change", "least_change_taken_as_resolved": "0.95 eV"}}}, "known_limit": "Our DFT code often warns that a k-mesh, which is shifted off Γ, lacks the crystal's symmetry. For 107 bulk crystals with that warning, the HSE06 gaps were within 0.1 eV of VASP's. Its effect on the slabs is untested.", "warnings": ["Nothing tests how far the two crystals would react in time, or whether this interface could be grown. Other faces, endings or oxygen contents can give very different values."], "caution": "Some of these results are doubtful; see the notes after them.", "substrate": {"formula": "TiCoSb", "space_group": "F-43m", "lattice_lengths_A": [5.84, 5.84, 5.84], "face": "(110)", "cells_in_the_ending": 1, "outer_planes_before_relaxing": "TiCoSb, TiCoSb at 2.1 Å", "on_the_relaxed_bare_face": "each element's outermost atom lies at a depth of 0.0 Å for Sb, 0.4 Å for Ti and 0.4 Å for Co", "hse06_gap_eV": 1.4, "r2scan_rvv10_gap_without_spin_orbit_coupling_eV": 1.21, "spin_orbit_coupling_included": true, "bare_ionisation_energy_eV": 4.84, "bare_electron_affinity_eV": 3.44}, "film": {"formula": "KCl", "space_group": "Fm-3m", "lattice_lengths_A": [6.24, 6.24, 6.24], "face": "(100)", "cells_in_the_ending": 1, "outer_planes_before_relaxing": "KCl, KCl at 3.1 Å", "on_the_relaxed_bare_face": "each element's outermost atom lies at a depth of 0.0 Å for Cl and 0.0 Å for K", "note": "The lattice lengths are the unstrained crystal's, and the bare levels the strained film's.", "hse06_gap_eV": 6.59, "r2scan_rvv10_gap_without_spin_orbit_coupling_eV": 5.81, "spin_orbit_coupling_included": false, "bare_ionisation_energy_eV": 7.17, "bare_electron_affinity_eV": 0.57}, "fit": "6 cells of KCl(100) on 5 of TiCoSb(110), with [01-3] along [1-11], in 120.6 Å² and 237 atoms; the film is strained by +4.6% and −1.4% in the plane and −0.1% along its normal", "values": {"valence_offset_eV": -4.77, "conduction_offset_eV": 0.43, "work_of_separation_J_per_m2": 0.41, "shortest_distance_across_A": 2.31, "interface_dipole_eV": -2.44, "alignment": "straddling (type I), with the lower conduction edge in TiCoSb and the higher valence edge in TiCoSb"}, "standard_errors": {}, "definitions": {"valence_offset_eV": "The film's valence edge less the substrate's.", "conduction_offset_eV": "The film's conduction edge less the substrate's.", "work_of_separation_J_per_m2": "The energy to part the interface into two relaxed slabs, with the film still strained.", "shortest_distance_across_A": "The shortest distance between an atom of the substrate and one of the film.", "interface_dipole_eV": "How far joining raises the film's levels against the substrate's, from where a common vacuum level puts them."}, "search": ["the learned potential PET-MAD, with D3's dispersion, relaxed 32 placings, and has a work of separation of 0.54 J/m² for this one", "TiCoSb ends, before relaxing and in one cell of its face, in TiCoSb, TiCoSb at 2.1 Å", "KCl ends, before relaxing and in one cell of its face, in KCl, KCl at 3.1 Å"], "other_endings": [], "bonding": "shortest distance across 2.31 Å (Cl–Co, the film's atom first); contacts within 1.17 times their covalent radii and 0.7 Å of both atoms' shortest: Cl–Co 1.7 per nm² at 2.31–2.43 Å, Cl–Ti 4.1 per nm² at 2.68–2.80 Å, K–Sb 5.0 per nm² at 3.33–3.91 Å, K–Co 1.7 per nm² at 3.39–3.73 Å, K–Ti 0.8 per nm² at 3.88 Å", "structure": {"cell_A": [[-8.258, 5.84, 0.0], [-4.129, -11.679, 0.0], [0.0, 0.0, 53.76]], "symbols": "Ti Co Sb Ti Co Sb Ti Co Sb Ti Co Sb Ti Co Sb Ti Co Sb Ti Co Sb Ti Co Sb Ti Co Sb Ti Co Sb Ti Co Sb Ti Co Sb Ti Co Sb Ti Co Sb Ti Co Sb Ti Co Sb Ti Co Sb Ti Co Sb Ti Co Sb Ti Co Sb Ti Co Sb Ti Co Sb Ti Co Sb Ti Co Sb Ti Co Sb Ti Co Sb Ti Co Sb Ti Co Sb Ti Co Sb Ti Co Sb Ti Co Sb Ti Co Sb Ti Co Sb Ti Co Sb Ti Co Sb Ti Co Sb Ti Co Sb Ti Co Sb Ti Co Sb Ti Co Sb Ti Co Sb Ti Co Sb Ti Co Sb Ti Co Sb Ti Co Sb Ti Co Sb Ti Co Sb Ti Co Sb Ti Co Sb Ti Co Sb Ti Co Sb Ti Co Sb Ti Co Sb Ti Co Sb Ti Co Sb K Cl K Cl K Cl K Cl K Cl K Cl K Cl K Cl K Cl K Cl K Cl K Cl K Cl K Cl K Cl K Cl K Cl K Cl K Cl K Cl K Cl K Cl K Cl K Cl K Cl K Cl K Cl K Cl K Cl K Cl K Cl K Cl K Cl K Cl K Cl K Cl", "substrate_atoms": 165, "positions_from_the_learned_potential_A": [[-8.26, -5.93, 7.3], [-6.2, -1.54, 7.33], [-8.26, -3.03, 6.98], [-6.19, -2.92, 9.14], [-8.26, -4.43, 9.21], [-6.2, -5.84, 9.26], [-8.26, -5.85, 11.29], [-6.2, -1.47, 11.3], [-8.26, -2.93, 11.25], [-6.19, -2.92, 13.32], [-8.26, -4.38, 13.32], [-6.19, -5.84, 13.32], [-8.26, -5.84, 15.39], [-6.19, -1.46, 15.39], [-8.26, -2.92, 15.39], [-6.19, -2.92, 17.45], [-8.26, -4.38, 17.45], [-6.19, -5.84, 17.45], [-8.26, -5.84, 19.52], [-6.19, -1.46, 19.52], [-8.26, -2.92, 19.52], [-6.19, -2.92, 21.58], [-8.26, -4.38, 21.58], [-6.19, -5.84, 21.58], [-8.25, -5.85, 23.6], [-6.19, -1.47, 23.62], [-8.26, -2.93, 23.66], [-6.19, -2.91, 25.77], [-8.27, -4.42, 25.72], [-6.21, -5.83, 25.63], [-8.27, -5.91, 27.68], [-6.16, -1.54, 27.6], [-8.28, -2.99, 27.9], [-8.26, -0.09, 7.3], [-6.2, 4.3, 7.33], [-8.26, 2.81, 6.98], [-6.19, 2.92, 9.14], [-8.26, 1.41, 9.21], [-6.2, -0.0, 9.26], [-8.26, -0.01, 11.29], [-6.2, 4.37, 11.3], [-8.26, 2.91, 11.25], [-6.19, 2.92, 13.32], [-8.26, 1.46, 13.32], [-6.19, -0.0, 13.32], [-8.26, 0.0, 15.39], [-10.32, -7.3, 15.39], [-8.26, 2.92, 15.39], [-6.19, 2.92, 17.45], [-8.26, 1.46, 17.45], [-6.19, 0.0, 17.45], [-8.26, 0.0, 19.52], [-10.32, -7.3, 19.52], [-8.26, 2.92, 19.52], [-6.19, 2.92, 21.58], [-8.26, 1.46, 21.58], [-6.19, 0.0, 21.58], [-8.25, -0.02, 23.63], [-6.19, 4.36, 23.59], [-8.26, 2.91, 23.65], [-6.2, 2.9, 25.72], [-8.27, 1.39, 25.68], [-6.15, 0.0, 25.69], [-8.29, -0.11, 27.56], [-6.2, 4.32, 27.54], [-8.27, 2.77, 27.88], [-4.13, -5.93, 7.3], [-2.07, -1.54, 7.33], [-4.13, -3.03, 6.98], [-2.06, -2.92, 9.14], [-4.13, -4.43, 9.21], [-2.07, -5.84, 9.26], [-4.13, -5.85, 11.29], [-2.07, -1.47, 11.3], [-4.13, -2.93, 11.25], [-2.06, -2.92, 13.32], [-4.13, -4.38, 13.32], [-2.06, -5.84, 13.32], [-4.13, -5.84, 15.39], [-2.06, -1.46, 15.39], [-4.13, -2.92, 15.39], [-2.06, -2.92, 17.45], [-4.13, -4.38, 17.45], [-10.32, 0.0, 17.45], [-4.13, -5.84, 19.52], [-2.06, -1.46, 19.52], [-4.13, -2.92, 19.52], [-2.06, -2.92, 21.58], [-4.13, -4.38, 21.58], [-2.06, -5.84, 21.58], [-4.13, -5.85, 23.61], [-2.07, -1.47, 23.62], [-4.13, -2.93, 23.65], [-2.05, -2.92, 25.73], [-4.15, -4.43, 25.69], [-2.09, -5.84, 25.64], [-4.18, -5.93, 27.63], [-2.04, -1.52, 27.58], [-4.09, -3.05, 27.86], [-4.13, -0.09, 7.3], [-6.2, -7.38, 7.33], [-4.13, 2.81, 6.98], [-6.19, -8.76, 9.14], [-4.13, 1.41, 9.21], [-2.07, -0.0, 9.26], [-4.13, -0.01, 11.29], [-6.2, -7.31, 11.3], [-4.13, 2.91, 11.25], [-6.19, -8.76, 13.32], [-4.13, 1.46, 13.32], [-2.06, -0.0, 13.32], [-4.13, 0.0, 15.39], [-6.19, -7.3, 15.39], [-4.13, 2.92, 15.39], [-6.19, -8.76, 17.45], [-4.13, 1.46, 17.45], [-2.06, 0.0, 17.45], [-4.13, 0.0, 19.52], [-6.19, -7.3, 19.52], [-8.26, -8.76, 19.52], [-6.19, -8.76, 21.58], [-4.13, 1.46, 21.58], [-2.06, 0.0, 21.58], [-4.13, -0.02, 23.63], [-6.2, -7.31, 23.6], [-4.13, 2.9, 23.66], [-6.19, -8.75, 25.75], [-4.12, 1.42, 25.7], [-2.08, 0.01, 25.67], [-4.07, -0.13, 27.81], [-6.22, -7.33, 27.59], [-4.16, 2.8, 27.84], [-8.26, 5.75, 7.3], [-10.33, -1.54, 7.33], [-4.13, -8.87, 6.98], [-10.32, -2.92, 9.14], [-4.13, -10.27, 9.21], [-10.32, -5.84, 9.26], [-8.26, 5.83, 11.29], [-10.32, -1.47, 11.3], [-4.13, -8.77, 11.25], [-10.32, -2.92, 13.32], [-4.13, -10.22, 13.32], [-10.32, -5.84, 13.32], [-4.13, -11.68, 15.39], [-10.32, -1.46, 15.39], [-4.13, -8.76, 15.39], [-10.32, -2.92, 17.45], [-4.13, -10.22, 17.45], [-10.32, -5.84, 17.45], [-4.13, -11.68, 19.52], [-10.32, -1.46, 19.52], [-4.13, -8.76, 19.52], [-10.32, -2.92, 21.58], [-4.13, -10.22, 21.58], [-10.32, -5.84, 21.58], [-0.01, -0.01, 23.62], [-10.33, -1.47, 23.61], [-4.13, -8.77, 23.65], [-10.33, -2.92, 25.75], [-4.12, -10.27, 25.69], [-10.31, -5.84, 25.6], [-8.2, 5.74, 27.58], [-10.36, -1.49, 27.6], [-4.12, -8.87, 27.88], [-9.81, -7.55, 46.76], [-6.72, -8.52, 46.78], [-6.71, -8.51, 43.66], [-9.82, -7.55, 43.66], [-9.82, -7.55, 40.55], [-6.72, -8.52, 40.55], [-6.72, -8.52, 37.43], [-9.82, -7.55, 37.43], [-9.84, -7.49, 34.43], [-6.79, -8.51, 34.05], [-6.34, -8.87, 30.72], [-10.41, -6.01, 29.36], [-7.75, -1.71, 46.76], [-4.65, -2.68, 46.78], [-4.64, -2.67, 43.66], [-7.76, -1.71, 43.66], [-7.75, -1.71, 40.55], [-4.65, -2.68, 40.55], [-4.65, -2.68, 37.43], [-7.75, -1.71, 37.43], [-7.73, -1.64, 34.4], [-4.65, -2.72, 34.27], [-4.62, -2.78, 31.16], [-7.48, -1.59, 31.43], [-1.55, -3.65, 46.76], [-6.72, 1.21, 46.78], [-6.71, 1.22, 43.66], [-1.56, -3.65, 43.66], [-1.56, -3.65, 40.55], [-6.72, 1.21, 40.55], [-6.72, 1.21, 37.43], [-1.56, -3.65, 37.43], [-1.52, -3.7, 34.39], [-6.61, 1.29, 34.16], [-6.76, 1.26, 30.83], [-1.61, -3.75, 31.43], [-3.62, 0.24, 46.76], [-0.52, -0.74, 46.78], [-0.51, -0.73, 43.66], [-3.63, 0.24, 43.66], [-3.62, 0.24, 40.55], [-0.52, -0.73, 40.55], [-0.52, -0.73, 37.43], [-3.62, 0.24, 37.43], [-3.63, 0.22, 34.32], [-0.55, -0.75, 34.23], [-0.76, -0.84, 31.06], [-3.75, 0.05, 30.4], [-3.62, -9.49, 46.76], [-8.78, -4.63, 46.78], [-8.77, -4.62, 43.66], [-3.63, -9.49, 43.66], [-3.62, -9.49, 40.55], [-8.78, -4.63, 40.55], [-8.78, -4.63, 37.43], [-3.62, -9.49, 37.43], [-3.64, -9.5, 34.44], [-8.67, -4.66, 34.24], [-8.8, -4.25, 31.17], [-3.53, -9.57, 31.54], [-5.68, -5.6, 46.76], [-2.59, -6.58, 46.78], [-2.58, -6.57, 43.66], [-5.69, -5.6, 43.66], [-5.69, -5.6, 40.55], [-2.59, -6.57, 40.55], [-2.59, -6.57, 37.43], [-5.69, -5.6, 37.43], [-5.63, -5.65, 34.42], [-2.61, -6.6, 34.27], [-10.45, -0.91, 31.03], [-6.23, -5.93, 29.47]], "relaxed_positions_A": [[-8.26, -5.93, 7.3], [-6.2, -1.54, 7.33], [-8.26, -3.03, 6.98], [-6.19, -2.92, 9.14], [-8.26, -4.43, 9.21], [-6.2, -5.84, 9.26], [-8.26, -5.85, 11.29], [-6.2, -1.47, 11.3], [-8.26, -2.93, 11.25], [-6.19, -2.92, 13.32], [-8.26, -4.38, 13.32], [-6.19, -5.84, 13.32], [-8.26, -5.84, 15.39], [-6.19, -1.46, 15.39], [-8.26, -2.92, 15.39], [-6.19, -2.92, 17.45], [-8.26, -4.38, 17.45], [-6.19, -5.84, 17.45], [-8.26, -5.84, 19.52], [-6.19, -1.46, 19.52], [-8.26, -2.92, 19.52], [-6.19, -2.92, 21.58], [-8.26, -4.38, 21.58], [-6.19, -5.84, 21.58], [-8.26, -5.86, 23.61], [-6.19, -1.46, 23.64], [-8.26, -2.93, 23.67], [-6.2, -2.88, 25.78], [-8.27, -4.41, 25.74], [-6.23, -5.82, 25.65], [-8.28, -5.94, 27.72], [-6.17, -1.5, 27.63], [-8.28, -2.99, 27.89], [-8.26, -0.09, 7.3], [-6.2, 4.3, 7.33], [-8.26, 2.81, 6.98], [-6.19, 2.92, 9.14], [-8.26, 1.41, 9.21], [-6.2, -0.0, 9.26], [-8.26, -0.01, 11.29], [-6.2, 4.37, 11.3], [-8.26, 2.91, 11.25], [-6.19, 2.92, 13.32], [-8.26, 1.46, 13.32], [-6.19, 0.0, 13.32], [-8.26, 0.0, 15.39], [-10.32, -7.3, 15.39], [-8.26, 2.92, 15.39], [-6.19, 2.92, 17.45], [-8.26, 1.46, 17.45], [-6.19, 0.0, 17.45], [-8.26, 0.0, 19.52], [-10.32, -7.3, 19.52], [-8.26, 2.92, 19.52], [-6.19, 2.92, 21.58], [-8.26, 1.46, 21.58], [-6.19, 0.0, 21.58], [-8.26, -0.02, 23.65], [-6.19, 4.37, 23.61], [-8.26, 2.91, 23.65], [-6.2, 2.93, 25.73], [-8.27, 1.39, 25.71], [-6.15, 0.02, 25.69], [-8.29, -0.11, 27.56], [-6.19, 4.32, 27.56], [-8.25, 2.75, 27.91], [-4.13, -5.93, 7.3], [-2.07, -1.54, 7.33], [-4.13, -3.03, 6.98], [-2.06, -2.92, 9.14], [-4.13, -4.43, 9.21], [-2.07, -5.84, 9.26], [-4.13, -5.85, 11.29], [-2.07, -1.47, 11.3], [-4.13, -2.93, 11.25], [-2.06, -2.92, 13.32], [-4.13, -4.38, 13.32], [-2.06, -5.84, 13.32], [-4.13, -5.84, 15.39], [-2.06, -1.46, 15.39], [-4.13, -2.92, 15.39], [-2.06, -2.92, 17.45], [-4.13, -4.38, 17.45], [-10.32, 0.0, 17.45], [-4.13, -5.84, 19.52], [-2.06, -1.46, 19.52], [-4.13, -2.92, 19.52], [-2.06, -2.92, 21.58], [-4.13, -4.38, 21.58], [-2.06, -5.84, 21.58], [-4.14, -5.85, 23.63], [-2.06, -1.46, 23.65], [-4.13, -2.93, 23.67], [-2.05, -2.88, 25.77], [-4.16, -4.42, 25.72], [-2.11, -5.81, 25.66], [-4.21, -5.93, 27.67], [-2.03, -1.5, 27.63], [-4.09, -3.04, 27.88], [-4.13, -0.09, 7.3], [-6.2, -7.38, 7.33], [-4.13, 2.81, 6.98], [-6.19, -8.76, 9.14], [-4.13, 1.41, 9.21], [-2.07, -0.0, 9.26], [-4.13, -0.01, 11.29], [-6.2, -7.31, 11.3], [-4.13, 2.91, 11.25], [-6.19, -8.76, 13.32], [-4.13, 1.46, 13.32], [-2.06, 0.0, 13.32], [-4.13, 0.0, 15.39], [-6.19, -7.3, 15.39], [-4.13, 2.92, 15.39], [-6.19, -8.76, 17.45], [-4.13, 1.46, 17.45], [-2.06, 0.0, 17.45], [-4.13, 0.0, 19.52], [-6.19, -7.3, 19.52], [-8.26, -8.76, 19.52], [-6.19, -8.76, 21.58], [-4.13, 1.46, 21.58], [-2.06, 0.0, 21.58], [-4.12, -0.01, 23.64], [-6.2, -7.3, 23.63], [-4.13, 2.9, 23.66], [-6.21, -8.73, 25.76], [-4.12, 1.42, 25.72], [-2.07, 0.04, 25.69], [-4.08, -0.1, 27.79], [-6.24, -7.32, 27.61], [-4.17, 2.78, 27.88], [-8.26, 5.75, 7.3], [-10.33, -1.54, 7.33], [-4.13, -8.87, 6.98], [-10.32, -2.92, 9.14], [-4.13, -10.27, 9.21], [-10.32, -5.84, 9.26], [-8.26, 5.83, 11.29], [-10.32, -1.47, 11.3], [-4.13, -8.77, 11.25], [-10.32, -2.92, 13.32], [-4.13, -10.22, 13.32], [-10.32, -5.84, 13.32], [-4.13, -11.68, 15.39], [-10.32, -1.46, 15.39], [-4.13, -8.76, 15.39], [-10.32, -2.92, 17.45], [-4.13, -10.22, 17.45], [-10.32, -5.84, 17.45], [-4.13, -11.68, 19.52], [-10.32, -1.46, 19.52], [-4.13, -8.76, 19.52], [-10.32, -2.92, 21.58], [-4.13, -10.22, 21.58], [-10.32, -5.84, 21.58], [-0.0, -0.01, 23.64], [-10.33, -1.46, 23.63], [-4.13, -8.77, 23.66], [-10.33, -2.9, 25.76], [-4.1, -10.27, 25.72], [-10.3, -5.84, 25.62], [-8.17, 5.74, 27.62], [-10.38, -1.47, 27.62], [-4.15, -8.87, 27.9], [-9.79, -7.55, 46.76], [-6.69, -8.52, 46.78], [-6.68, -8.51, 43.67], [-9.8, -7.55, 43.67], [-9.79, -7.55, 40.55], [-6.69, -8.52, 40.55], [-6.69, -8.52, 37.43], [-9.79, -7.55, 37.43], [-9.82, -7.48, 34.37], [-6.8, -8.52, 34.13], [-6.32, -8.88, 30.72], [-10.38, -6.08, 29.49], [-7.72, -1.71, 46.76], [-4.63, -2.68, 46.78], [-4.62, -2.67, 43.67], [-7.73, -1.71, 43.67], [-7.73, -1.71, 40.55], [-4.63, -2.68, 40.55], [-4.63, -2.68, 37.43], [-7.73, -1.71, 37.43], [-7.72, -1.63, 34.38], [-4.65, -2.73, 34.32], [-4.64, -2.86, 31.16], [-7.46, -1.53, 31.44], [-1.53, -3.65, 46.76], [-6.69, 1.21, 46.78], [-6.68, 1.22, 43.67], [-1.54, -3.65, 43.67], [-1.53, -3.65, 40.55], [-6.69, 1.21, 40.55], [-6.69, 1.21, 37.43], [-1.53, -3.65, 37.43], [-1.5, -3.7, 34.39], [-6.59, 1.3, 34.24], [-6.67, 1.31, 30.79], [-1.6, -3.74, 31.48], [-3.6, 0.24, 46.76], [-0.5, -0.74, 46.78], [-0.49, -0.73, 43.67], [-3.6, 0.24, 43.67], [-3.6, 0.24, 40.55], [-0.5, -0.73, 40.55], [-0.5, -0.73, 37.43], [-3.6, 0.24, 37.43], [-3.62, 0.2, 34.21], [-0.52, -0.75, 34.28], [-0.69, -0.86, 31.05], [-3.67, -0.03, 30.48], [-3.6, -9.49, 46.76], [-8.76, -4.63, 46.78], [-8.75, -4.62, 43.67], [-3.6, -9.49, 43.67], [-3.6, -9.49, 40.55], [-8.76, -4.63, 40.55], [-8.76, -4.63, 37.43], [-3.6, -9.49, 37.43], [-3.63, -9.49, 34.45], [-8.64, -4.65, 34.3], [-8.77, -4.23, 31.17], [-3.51, -9.51, 31.6], [-5.66, -5.6, 46.76], [-2.56, -6.58, 46.78], [-2.55, -6.57, 43.67], [-5.67, -5.6, 43.67], [-5.66, -5.6, 40.55], [-2.57, -6.57, 40.55], [-2.57, -6.57, 37.43], [-5.66, -5.6, 37.43], [-5.62, -5.66, 34.37], [-2.6, -6.59, 34.33], [-10.48, -0.88, 30.95], [-6.22, -5.94, 29.61]], "largest_force_eV_per_A": 0.03}, "notes_on_the_results": {"warnings": ["Alone, the slab of TiCoSb has states deep in its gap, as a face that isn't fully reconstructed does. Its bare levels, the dipole and the work may therefore be far from a real surface's, and so may the line-up where the crystals hardly bond.", "The joined cell has rearranged, moving an atom of Cl in KCl by 2.3 Å, and another search could end elsewhere.", "The crystals have begun to react or mix, and the values include that. These atoms have lost at least half of their shortest bonds to their own crystal, and are bonded to the other: 1 Cl of KCl (from K to Co)."]}, "run_times": ["structure search with the learned potential PET-MAD and D3 (237 atoms): 532 s on 16 vCPUs (AMD EPYC).", "r²SCAN+rVV10 potentials and edges of a bulk crystal in our DFT code, 2 runs (2 to 3 atoms): 8 to 10 s each on 16 vCPUs (AMD EPYC, Intel Xeon).", "HSE06 band edges of a bulk crystal in our DFT code, 2 runs (2 to 3 atoms): 7 to 9 s each on 16 vCPUs (AMD EPYC).", "r²SCAN+rVV10 relaxation of a slab in our DFT code, 3 runs (72 to 237 atoms): 51 to 1,594 s each on 16 vCPUs (Intel Xeon).", "r²SCAN+rVV10 single point of a slab in our DFT code, 3 runs (72 to 237 atoms): 33 to 641 s each on 16 vCPUs (Intel Xeon)."]}